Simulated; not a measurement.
{"reaction": "MoCl5 + Si(O)(OSiH3)2 → Mo(OSiCl(OSiH3)2)Cl4", "site": "Si(O)(OSiH3)2 stands for a silanone, which is an Si=O. The surface is silica.", "what": "Addition across Si=O. It breaks Mo–Cl, and makes Mo–O and Si–Cl.", "about": "In area-selective deposition, unwanted growth often starts at a few sites or flaws of the surface that should stay bare. This is one first reaction at such a site, of a precursor, a fragment of one, an inhibitor, a co-reactant or a by-product. The second reactant is a small molecule that stands for one site of a surface, and its other groups only cap the bonds that would go on into the solid. It's free in the gas, so it lacks the solid's stiffness, crowding and neighbouring sites, and a cap that bends round and binds can set a value or a trend. Each molecule is taken as a monomer, though some dimerise, as many of Al's do. The entropies and rates are those of two free molecules, so they don't give a chance of sticking to a surface. The reaction was listed by rule, so the same pair may react faster in another way, and its molecules may never have been made. A complex may be held by a cap, and needn't be the lowest. Formulas show which atoms were joined at the start, and no multiple bonds.", "method": {"program": "PySCF 2.15.1, in Gaussian basis sets with density fitting. Elements beyond Kr have scalar-relativistic core potentials, and lighter ones no relativity.", "search": "The learned potential OrbMol-v2 searched each molecule's shapes, conformers and spins. It sought the path from random guesses with the bonds half made, and by drawing the free molecules together, and followed each saddle down on both sides. Isomers of one complex are taken to interconvert freely.", "structures": "The lowest few forms of each molecule and the lowest path's saddles were relaxed in ωB97X-D3(BJ), in def2-TZVP with def2-SVP on C and H. So were that path's intermediates, and the reactants' complex and the deepest one where the potential binds them by over 34 kJ/mol, in one whole spin. That functional also gave the harmonic vibrations (by finite differences), the dipoles, the Mayer bond orders and the Hirshfeld charges, whose free atoms are spherical, spin-restricted Hartree–Fock ones.", "energies": "Single points on those structures in def2-TZVPD, with no counterpoise correction. ωB97M-V is the main method, and each molecule has the spin that is lowest in it. Open shells are unrestricted, and so is a singlet saddle, pair's complex or molecule with a partly filled d shell, where ωB97X-D3(BJ) finds that lower. Those states were tested for stability only in that functional, from which the others start. The d⁰ molecules of Cr, Ru and Os were tested too, unless a doubt says otherwise, but are taken as open shells only where all four functionals prefer that by 8 kJ/mol or more, since exact exchange favours it. Other singlet molecules are restricted and untested. r²SCAN has no exact exchange, and usually puts barriers too low. Spin–orbit coupling is left out, but for the levels of free O, OH and halogen atoms, which are from separate first-order PBE0 runs in our DFT code.", "thermal_terms": "Ideal gases at 1 bar, of rigid rotors with unscaled harmonic vibrations, each in one conformer. The entropy of modes under about 100 cm⁻¹ is damped by Grimme's formula. All the methods share these terms.", "rates": "Transition-state theory from the free reactants over each saddle, with Eckart's tunnelling. That is in series with their meeting, as hard spheres 5 Å across, and with the products' parting, by detailed balance with such a meeting (or for a single product, with its falling apart at kT/h). They're forward rates, in the limit of high pressure, with any complex in a steady state. An error of 10 kJ/mol changes one eightfold at 300 °C. The shared entropies' error can be tenfold too, and isn't in the spread."}, "known_errors": ["Against measurements on small molecules, ωB97M-V missed three of our five marks. Its reaction enthalpies are off by 7 kJ/mol on average (8%) in 27 cases with no transition metal, which passed, and by 20 (24%) in 14 with one, which missed. Its 16 rates of abstraction are off threefold on average, which passed. Its 12 other rates are off twentyfold, and their changes between like cases by 106%, which missed. The worst are its only two of transition metals: Ti(NMe2)4 with NH3 is ten million times too slow, for no known reason, and Fe(CO)4 with H2, which changes spin, 20,000 times too fast. Its 20 activation energies are off by 7 kJ/mol (42%), which missed. In that order CCSD(T), which lacks that Ti case, is off by 6%, 16%, elevenfold, eightfold and 21%. Four more cases have no calculated rate. Nearly all the rates are of silanes and germanes, and none is of Mo, W, Ru, Rh or Ir, nor of an exchange between centres, a silylation, an addition to an oxo or a transfer of O.", "In 47 random cases with a rate, most of them small, a separate search from other random starts gave one over ten times higher in 1 (2%), by 300,000 times, and over ten times lower in 2.", "DFT refines only the potential's lowest saddle for a stage, unless that fails. ", "No site's model was checked against a measurement on a surface. So a small difference between two sites may be chance."], "molecules": {"MoCl5": {"spin": "doublet", "reacting_bonds": ["Mo–Cl 2.28 Å, order 1.13"], "charges_e": ["Mo +0.65"], "dipole_D": 1.23, "symmetry_number": 2}, "Si(O)(OSiH3)2": {"spin": "singlet", "dipole_D": 2.97, "symmetry_number": 2}, "Mo(OSiCl(OSiH3)2)Cl4": {"spin": "doublet", "reacting_bonds": ["Mo–O 1.77 Å, order 1.13", "Si–Cl 2.01 Å, order 1.30"], "charges_e": ["Mo +0.75", "Si +0.56"], "dipole_D": 2.61, "symmetry_number": 1}}, "the_parted_bond_in_the_product": "Mo–Cl 4.67 Å, order 0.00", "reaction_enthalpy_at_298_K_kJ_mol": {"ωB97M-V": -329.4, "PW6B95-D3(BJ)": -321.8, "PBE0-D3(BJ)": -323.6, "r²SCAN-D4": -311.8, "range": "17.6 kJ/mol, 5% of their mean size", "signs": "agree"}, "of_which_zero_point_kJ_mol": 7.4, "reaction_entropy_at_298_K_J_mol_K": -199.1, "ωB97M-V_reaction_free_energy_at_1_bar_kJ_mol": {"100 °C": -254.8, "200 °C": -234.6, "300 °C": -214.6, "400 °C": -194.8}, "paths": [{"whole_spin": "doublet", "tries": 88, "path": "The lowest found. A lower one may exist.", "stages": [{"no_barrier": "On the potential the free reactants can fall together into the product with no barrier. ωB97X-D3(BJ) single points at 25 places on that approach, from +7 to -336 kJ/mol over those molecules in their lowest spins, show none over 4 kJ/mol, though one between two of them wouldn't show, and that functional and basis tend to bind more than ωB97M-V does."}], "lowest_complexes_found": [{"what": "the reactants' complex", "enthalpy_over_the_free_reactants_at_298_K_kJ_mol": {"ωB97M-V": -50.6, "PW6B95-D3(BJ)": -58.8, "PBE0-D3(BJ)": -63.1, "r²SCAN-D4": -67.4, "range": "16.8 kJ/mol, 28% of their mean size", "signs": "agree"}, "entropy_at_298_K_J_mol_K": -184.9, "parting": ["Mo–Cl 2.43 Å, order 0.73"], "forming": ["Mo–O 3.95 Å, order 0.06", "Si–Cl 2.33 Å, order 0.51"], "charge_on_the_first_reactants_atoms_e": 0.38, "spin_on_them": 1.01}]}], "rates": {"no_saddle": "The methods enter only by the reaction's free energy, so their agreement says nothing of the rate's error.", "°C": [100, 200, 300, 400], "log10_rate_constant_cm3_per_molecule_and_s": {"hard spheres": [-9.6, -9.6, -9.5, -9.5]}, "ωB97M-V_log10_chance_per_collision": [0.0, 0.0, 0.0, 0.0], "ωB97M-V_limited_at_300_°C_by": "the reactants' meeting, so this is only a ceiling, and the need to line up can make the real rate far lower"}, "run_times": ["search over shapes, conformers and spins, with the learned potential OrbMol-v2, 3 runs (6 to 18 atoms): 19 to 119 s each on 4 vCPUs (AMD EPYC, Intel Xeon).", "ωB97X-D3(BJ) relaxations and vibrations, and single points in four functionals, in PySCF (6 atoms): 1,621 s on 16 vCPUs (AMD EPYC).", "ωB97X-D3(BJ) relaxations and vibrations, and single points in four functionals, in PySCF (12 atoms): 532 s on 8 vCPUs (AMD EPYC).", "ωB97X-D3(BJ) relaxations and vibrations, and single points in four functionals, in PySCF (18 atoms): 6,889 s on 32 vCPUs (AMD EPYC).", "search for a reaction's path, with the learned potential OrbMol-v2 (18 atoms): 413 s on 16 vCPUs (AMD EPYC).", "ωB97X-D3(BJ) single points along a path, in PySCF (18 atoms): 8,986 s on 32 vCPUs (AMD EPYC).", "ωB97X-D3(BJ) relaxation of a complex, its vibrations, and single points in four functionals, in PySCF (18 atoms): 7,627 s on 32 vCPUs (AMD EPYC)."]}